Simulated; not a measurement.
{"property": "nucleation of a metal on a surface: a small cluster, flat against heaped", "metal": "Ti", "atoms": 2, "substrate": "Ta(110)", "series": ["Ti clusters on Ta(110), by the number of atoms", "Clusters of 2 atoms on Ta(110), by the metal", "Clusters of 2 Ti atoms, by the substrate"], "slab": "The slab was cut from the bulk crystal, and its lowest 48 atoms are held. Its cell has 96 atoms.", "method": "Plane-wave PAW DFT, with a dipole correction, a 3×3 k-mesh and 0.15 eV of Gaussian smearing, from which the energies are extrapolated to none. r²SCAN+rVV10 (cutoff 450 eV) chose the structures. RPBE (420 eV) and PBEsol (420 eV) relaxed those again wherever they give a value, with no wider search. Each of these has its own lattice constant. In the DFT code each final energy had a search for lower electronic states with collinear spins, which doesn't try every magnetic order. There is no spin–orbit, zero-point or thermal term, and no vibrations were calculated. The free atom is in each method's lowest state, which needn't be the real atom's.", "search": "The learned potentials PET-MAD-S v1.6.0 and PET-OMat-S v1.0.0 (with D3) relaxed 200 random, grown and altered starts, and any that split or came within 4.3 Å of its periodic image was dropped. r²SCAN+rVV10 at 450 eV on a 2×2 k-mesh shifted off Γ began to relax 3 of their low structures, and went on with 3, of which 2 had the full settings. A potential also chose some of the relaxations' steps, but every structure here ends on DFT's own forces (at most 0.06 eV/Å, or 0.08 in the other relaxed methods).", "definitions": "A cluster is heaped if an atom sits on top of others, or stands over 1.2 Å above one and clearly further from the slab, so an upright one counts. Any other is called flat, and can be tilted, puckered or even three-dimensional. Either may be a saddle. One under which a bond of the slab has parted counts apart, as reacted. Reactions, alloying and defects weren't searched for. But for their difference, the energies are of the lower of flat and heaped, and a positive binding is a gain.", "known_errors": "This method missed our own marks against measurements. In r²SCAN+rVV10, dimers' binding on metals had a median error of 47% (0.09 eV; always guessing the measured median gives 34%), too strong in 6 of 14, with the right sign in 10 of 11 changes over 0.1 eV. Lone atoms' binding, nearly all on metals, had a median error of 26% (0.53 eV; always guessing the measured median gives 15%), too strong in 21 of 26, with the right sign in 48 of 62 changes over 0.1 eV. Whether the flat cluster of six is the lower gave the observed wetting in 50 of 59 pairs, and wrongly said 'wets' in 9 and 'does not wet' in 0, while guessing that metals alone are wetted gets 50. No nitride, silica or passivated face was among these. A search of twice the effort from another seed, on 25 random pairs of this sort, ended over 0.1 eV lower for 8 of 129 structures and as much higher for 1 (by at most 1.2 eV, or 11% of that one's binding against free atoms). It found 6 forms that the first hadn't, and missed 3. With a denser mesh (and a metal one layer thicker) or a wider sheet, the binding per atom of 12 clusters of four against free atoms moved by at most 0.09 eV (2%). Heaped less flat moved by at most 0.11 eV (10% of its mean size), but for one case whose new search missed the lowest heap, by 2.0 eV.", "energies_eV": {"binding per atom, against lone adatoms": {"r²SCAN+rVV10": 0.11, "RPBE": 0.16, "PBEsol": 0.2}, "binding of the last atom, against a lone adatom": {"r²SCAN+rVV10": 0.21, "RPBE": 0.32, "PBEsol": 0.4}, "energy per atom over the bulk metal": {"r²SCAN+rVV10": 0.16, "RPBE": 0.22, "PBEsol": 0.29}, "binding per atom, against free atoms": {"r²SCAN+rVV10": 4.72, "RPBE": 4.59, "PBEsol": 5.53}}, "agreement_on_the_sign": {"binding per atom, against lone adatoms": "all 3 methods agree"}, "forms_not_found": {"heaped": "The potentials' search gave no heaped structure, so DFT tried none."}, "structures_in_r²SCAN+rVV10": {"surface_cell_ang": [[11.41, -8.07], [7.61, 10.76]], "flat": {"shape": "a line", "raised_atoms": 0, "distances_between_neighbours_ang": [3.04], "each_atom's_nearest_in_the_slab_ang": ["Ta 2.59, Ta 2.67", "Ta 2.59, Ta 2.67"], "heights_over_the_clean_slab's_highest_atom_but_H_ang": [2.0, 2.0], "largest_move_of_a_slab_atom_but_H_ang": 0.1, "bader_charge_e": 0.98, "atoms'_Hirshfeld_moments_muB": [1.4, -1.4], "moment_of_the_cell_muB": 0.0, "work_function_eV": 4.29, "binding_within_the_cluster_lifted_off_and_frozen_eV": 1.15, "binding_of_that_frozen_cluster_to_the_slab_eV": 8.29, "distance_to_its_periodic_image_ang": 11.4, "atoms_from_its_middle_ang": ["Ti 1.51 0.14 0.00", "Ti -1.52 -0.14 0.00"], "nearest_slab_atoms_ang": ["Ta -2.43 -1.39 -2.07", "Ta 2.43 1.39 -2.07", "Ta -0.45 1.38 -1.91", "Ta 0.44 -1.38 -1.91", "Ta 3.35 -1.33 -1.94", "Ta -3.35 1.33 -1.94"]}}, "lone_adatom": {"binding_against_the_free_atom_eV": {"r²SCAN+rVV10": 4.61, "RPBE": 4.43, "PBEsol": 5.33}, "in_r²SCAN+rVV10": {"each_atom's_nearest_in_the_slab_ang": ["Ta 2.64, Ta 2.64, Ta 3.02, Ta 3.03"], "heights_over_the_clean_slab's_highest_atom_but_H_ang": [1.97], "largest_move_of_a_slab_atom_but_H_ang": 0.07, "bader_charge_e": 0.54, "atoms'_Hirshfeld_moments_muB": [1.6], "moment_of_the_cell_muB": 2.0, "work_function_eV": 4.56}}, "free_atom's_unpaired_electrons": {"r²SCAN+rVV10": 4.0, "RPBE": 3.7, "PBEsol": 4.0}, "bulk_metal_cohesive_energy_eV": {"r²SCAN+rVV10": 4.87, "RPBE": 4.81, "PBEsol": 5.82}, "clean_slab_in_r²SCAN+rVV10": {"work_function_eV": 4.99}, "run_times": ["search for a cluster's structures on the learned potential PET-MAD-S v1.6.0, 2 runs (97 to 98 atoms): 105 to 212 s each on 8 vCPUs (AMD EPYC, Intel Xeon).", "search for a cluster's structures on the learned potential PET-OMat-S v1.0.0, 2 runs (97 to 98 atoms): 79 to 166 s each on 8 vCPUs (Intel Xeon).", "r²SCAN+rVV10 points of a first look at a cluster (first steps chosen on PET-MAD-S v1.6.0, corrected to them), in the DFT code, 2 runs (98 atoms): 418 to 1,455 s each on 32 vCPUs (AMD EPYC, Intel Xeon).", "r²SCAN+rVV10 points of a first look at a cluster (first steps chosen on PET-OMat-S v1.0.0, corrected to them), in the DFT code (98 atoms): 678 s on 32 vCPUs (Intel Xeon).", "r²SCAN+rVV10 points that relax a cluster (first steps chosen on PET-MAD-S v1.6.0, corrected to them), in the DFT code (98 atoms): 1,072 s on 32 vCPUs (Intel Xeon).", "r²SCAN+rVV10 points that relax a cluster (first steps chosen on PET-OMat-S v1.0.0, corrected to them), in the DFT code (98 atoms): 662 s on 32 vCPUs (Intel Xeon).", "r²SCAN+rVV10 points that relax a cluster, with the search for lower states (first steps chosen on PET-MAD-S v1.6.0, corrected to them), in the DFT code, 3 runs (97 to 98 atoms): 4,741 to 8,412 s each on 32 vCPUs (AMD EPYC 9755, Intel Xeon).", "RPBE points that relax a cluster, with the search for lower states (first steps chosen on PET-MAD-S v1.6.0, corrected to them), in the DFT code, 2 runs (97 to 98 atoms): 531 to 2,586 s each on 32 vCPUs (AMD EPYC, AMD EPYC 9755).", "PBEsol points that relax a cluster, with the search for lower states (first steps chosen on PET-MAD-S v1.6.0, corrected to them), in the DFT code, 2 runs (97 to 98 atoms): 522 to 1,202 s each on 32 vCPUs (AMD EPYC, Intel Xeon).", "r²SCAN+rVV10 single points of a cluster lifted off its slab, with the search for lower states, in the DFT code (2 atoms): 636 s on 8 vCPUs (Intel Xeon).", "r²SCAN+rVV10 relaxation of a bulk metal in the DFT code, 2 runs (1 to 2 atoms): 12 s each on 8 vCPUs (AMD EPYC).", "r²SCAN+rVV10 relaxation of a clean slab (96 atoms): 1,043 s on 32 vCPUs (AMD EPYC).", "test of whether clusters break a slab's bonds, on the learned potential PET-MAD-S v1.6.0 (100 atoms): 107 s on 4 vCPUs (AMD EPYC).", "test of whether clusters break a slab's bonds, on the learned potential PET-OMat-S v1.0.0 (100 atoms): 71 s on 4 vCPUs (AMD EPYC).", "r²SCAN+rVV10 points of a first look at a cluster (first steps chosen on PET-MAD-S v1.6.0, corrected to them), in the DFT code (97 atoms): 1,081 s on 16 vCPUs (Intel Xeon).", "RPBE relaxation of a bulk metal in the DFT code, 2 runs (1 to 2 atoms): 9 s each on 8 vCPUs (AMD EPYC).", "RPBE relaxation of a clean slab, 2 runs (96 atoms): 118 to 890 s each on 16 vCPUs (AMD EPYC).", "PBEsol relaxation of a bulk metal in the DFT code, 2 runs (1 to 2 atoms): 8 to 9 s each on 8 vCPUs (AMD EPYC).", "PBEsol relaxation of a clean slab, 2 runs (96 atoms): 61 to 796 s each on 16 vCPUs (AMD EPYC).", "r²SCAN+rVV10 single point of a clean slab, with the search for lower states, in the DFT code (96 atoms): 1,718 s on 16 vCPUs (AMD EPYC).", "r²SCAN+rVV10 states of a free atom in the DFT code (1 atoms): 146 s on 8 vCPUs (AMD EPYC).", "RPBE single point of a clean slab, with the search for lower states, in the DFT code (96 atoms): 978 s on 16 vCPUs (AMD EPYC).", "RPBE states of a free atom in the DFT code (1 atoms): 65 s on 8 vCPUs (AMD EPYC).", "PBEsol single point of a clean slab, with the search for lower states, in the DFT code (96 atoms): 1,102 s on 16 vCPUs (AMD EPYC).", "PBEsol states of a free atom in the DFT code (1 atoms): 24 s on 8 vCPUs (AMD EPYC)."]}